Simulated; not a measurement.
{"formula": "GePSe", "space_group": "Pnna", "property": "Bader charges", "method": {"name": "r²SCAN+rVV10, with Bader's analysis of the density", "program": "our DFT code", "known_error": "In our tests on over 100 crystals, our DFT code's and VASP's mean charges of an element differed by 0.01 e in the median, and by about 0.3 e at most, in perchlorates, where our DFT code's match a calculation with all the electrons."}, "notes": ["A Bader charge is not an oxidation state: in a salt it's usually smaller, and in an alloy it also counts how the atoms share the space.", "Our own script averages the atoms' charges, and gives any maximum of the density on a bond between two like atoms of a non-metal or metalloid to those atoms.", "The remaining notes are on the crystal's structure and ground state.", "The gap in r²SCAN+rVV10 is typically 20 to 30% too narrow, by our tests."], "values": {"mean_charges_e": {"Ge": 0.83, "P": -0.29, "Se": -0.54}, "mean_basin_volumes_Å3": {"Ge": 16.0, "P": 25.1, "Se": 32.1}}, "structure": {"cell": {"a": 4.96, "b": 9.888, "c": 11.934}, "sites": [["Ge", "4c", 0.25, 0, 0.229], ["Ge", "4d", 0.7133, 0.25, 0.25], ["P", "8e", 0.0863, 0.5764, 0.856], ["Se", "8e", 0.0733, 0.6644, 0.393]], "relaxed_in": "r²SCAN+rVV10", "starting_structure": "a guess, made by putting other elements into another crystal's structure, and relaxing or resizing it with learned potentials"}, "ground_state": {"method": "r²SCAN+rVV10", "program": "our DFT code", "energy_above_hull_meV_per_atom": 0, "magnetic_order": "none"}, "run_times": {"this_property": ["Our DFT code, r²SCAN+rVV10 single point with Bader charges (24 atoms, 72 k-points): 25 s on 16 vCPUs (Intel Xeon)."]}}